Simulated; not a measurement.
{"subject": "Diffusion of Ti in place of Ni, with one Ni vacancy, along the (110) twin boundary of NiSi (MnP type)", "series": ["Vacancies, alone or with a guest, diffusing along the (110) twin boundary of NiSi (MnP type), in which the moving element changes", "Diffusion of Ti in place of Ni, with one Ni vacancy, along grain boundaries of NiSi (MnP type), in which the boundary changes"], "method": "Plane-wave PAW r²SCAN, at a cutoff of 480 eV, with no spin–orbit coupling, zero-point energy, tunnelling or entropy. The periodic cell has 144 sites and one defect, 8.3 Å from its images. Its size is fixed, as are the atoms at its second boundary, 12.5 Å away. The perfect crystal's cell has 96 sites, and meshes that are about as dense. A learned potential proposed the defect's forms and the hops between them, some of several atoms at once, within about 4.5 Å of the boundary. An optimiser of ours then relaxed on r²SCAN's forces the forms that might be lowest, and the forms and saddles of the lowest routes, aiming at 0.03 eV/Å, on 6 k-points and with a Gaussian smearing of 0.25 eV. Those runs had no spin. It passed by those of the host's hops that the potential, corrected by the case's DFT results, put about 0.3 eV or more under their route's top. For some lesser hop it found only a path that stays under the route's top, and no saddle. Hops in which atoms pass from site to site in a ring round the cell, or that take an antisite about half its width from the rest of the defect, were left out. Each relaxed hop was traced from end to end, in steps that move no atom by more than about 1 Å, so a short one may have no points but its ends and its top. No frequencies were calculated. Each energy is a single point on 36 k-points, with a search for lower electronic states, extrapolated from a smearing of 0.15 eV. There the program solves a few k-points and interpolates to the rest, and the search's trials take a coarser mesh. The other methods are such single points on r²SCAN's deciding structures, on 36 k-points, scaled to their own volume of NiSi: PBEsol (360 eV, lengths × 0.9978) and RPBE (360 eV, lengths × 1.0162). Lengths, charges and moments are r²SCAN's. A route is a chain of hops that carries Ti on without end, at least partly along the named direction, and its migration barrier is its highest point over that defect's lowest form. A guest and its vacancy or extra atom travel together, within about half the cell's width, so routes on which they part are left out. Of the host's atoms only Ni was sent from site to site, so forms and routes with antisites weren't sought, though any that turned up count. They could raise or lower the barrier. Each migration barrier counts from the lowest state in its own cell, so where the boundary binds the mover it can have a higher one than the crystal and still carry more.", "known_errors": "In random cases without a gap, a second search, twice as hard and on another potential, changed the easiest direction's value by 0.03 eV on average (2% of the mean value), and by over 0.1 eV in 4 of 32, and the other direction's by 0.02 eV on average (1% of the mean value), and by over 0.1 eV in 3 of 32. In tests, mostly of metals' grain boundaries, a new search in a cell of about twice the area changed the easiest direction's value by 0.15 eV on average (8% of the mean value), and by over 0.1 eV in 7 of 12, and the other direction's by 0.13 eV on average (6% of the mean value), and by over 0.1 eV in 3 of 11. One ordered boundary or interface at 0 K isn't a real one, which is more disordered and has many routes. ", "lab_check": "Too few measurements could be compared to pass or fail our migration barriers in conducting compounds. The mean error of r²SCAN was 1.56 eV for 3 loosely measured activation energies of guests in films of TiN (205% of their size, with all of ours too high). Such measurements disagree widely, and a film may have open gaps between its grains.", "clean_boundary": {"method": "r²SCAN", "crystal": "MnP type", "disorientation_deg": 66.63, "energy_J_m2": 0.647, "excess_volume_A": -0.05, "work_of_separation_J_m2": 3.24, "roomiest_hole_radius_A": 1.94, "roomiest_hole_radius_in_the_bulk_A": 1.93, "repeat_in_coincidence_cells": 1, "found_by": "A search of 999 trials on interatomic potentials, ranked by the learned PET-MAD, varied the grains' slide, the boundary's number of atoms and its repeat, at the crystal's composition. r²SCAN relaxed the lowest candidates, and this is the lowest of those that ended soundly, or the simplest that ties with it."}, "in_the_perfect_crystal": [{"defect": "Ti in place of Ni, with one Ni vacancy", "searched": {"PET-MAD": {"starts": 44, "forms": 30, "paths": 100}, "r²SCAN": {"forms": 9, "paths": 3, "further_tops_looked_at": 5}}, "forms": [{"form": "A", "Ti": {"neighbours_A": {"Si": [2.42, 2.49, 2.49, 2.54, 2.55, 2.55], "Ni": [2.53, 2.57, 2.68, 2.87]}, "next_atom_beyond_those_A": 3.17, "Voronoi_volume_A3": 13.1, "from_the_nearest_Ni_site_A": 0.29, "Bader_charge_e": 1.27}, "emptiest_Ni_site_before_it_was_emptied": {"neighbours_A": {"Si": [2.26, 2.31, 2.31, 2.36, 2.39, 2.39], "Ni": [2.64, 2.64, 2.69, 2.69]}, "next_atom_beyond_those_A": 3.34, "Voronoi_volume_A3": 11.5}, "nearest_atom_to_that_site_now_A": 1.94, "Ti_to_that_A": 4.12, "over_the_lowest_form_eV": {"r²SCAN": 0.0}}, {"form": "B", "Ti": {"neighbours_A": {"Si": [2.41, 2.49, 2.49, 2.52, 2.52, 2.53], "Ni": [2.55, 2.62, 2.66, 2.84]}, "next_atom_beyond_those_A": 3.17, "Voronoi_volume_A3": 13.0, "from_the_nearest_Ni_site_A": 0.25, "Bader_charge_e": 1.27}, "emptiest_Ni_site_before_it_was_emptied": {"neighbours_A": {"Si": [2.26, 2.31, 2.31, 2.36, 2.39, 2.39], "Ni": [2.64, 2.64, 2.69, 2.69]}, "next_atom_beyond_those_A": 3.34, "Voronoi_volume_A3": 11.5}, "nearest_atom_to_that_site_now_A": 2.07, "Ti_to_that_A": 3.84, "over_the_lowest_form_eV": {"r²SCAN": 0.06}}, {"form": "C", "Ti": {"neighbours_A": {"Si": [2.44, 2.44, 2.48, 2.51, 2.54, 2.56], "Ni": [2.6, 2.63, 2.84]}, "next_atom_beyond_those_A": 3.1, "Voronoi_volume_A3": 13.9, "from_the_nearest_Ni_site_A": 0.3, "Bader_charge_e": 1.25}, "emptiest_Ni_site_before_it_was_emptied": {"neighbours_A": {"Si": [2.26, 2.31, 2.31, 2.36, 2.39, 2.39], "Ni": [2.64, 2.64, 2.69, 2.69]}, "next_atom_beyond_those_A": 3.34, "Voronoi_volume_A3": 11.5}, "nearest_atom_to_that_site_now_A": 2.14, "Ti_to_that_A": 2.42, "over_the_lowest_form_eV": {"r²SCAN": 0.14}}, {"form": "D", "Ti": {"neighbours_A": {"Si": [2.46, 2.46, 2.47, 2.52, 2.52, 2.6, 2.74], "Ni": [2.75, 2.86, 2.89]}, "next_atom_beyond_those_A": 3.27, "Voronoi_volume_A3": 14.5, "from_the_nearest_Ni_site_A": 0.37, "Bader_charge_e": 1.25}, "emptiest_Ni_site_before_it_was_emptied": {"neighbours_A": {"Si": [2.26, 2.31, 2.31, 2.36, 2.39, 2.39], "Ni": [2.64, 2.64, 2.69, 2.69]}, "next_atom_beyond_those_A": 3.34, "Voronoi_volume_A3": 11.5}, "nearest_atom_to_that_site_now_A": 2.12, "Ti_to_that_A": 2.41, "host_atoms_well_off_their_sites": 1, "over_the_lowest_form_eV": {"r²SCAN": 1.68}}], "main_hops": [{"hop": 1, "between_forms": ["C", "C"], "atoms_that_move_A": [["Ti", 2.17]], "Ti_at_the_top": {"neighbours_A": {"Si": [2.33, 2.33]}, "next_atom_beyond_those_A": 2.61, "Voronoi_volume_A3": 15.5, "Bader_charge_e": 1.25}, "top_over_its_two_ends_eV": {"r²SCAN": [0.74, 0.74]}, "top_over_the_lowest_form_eV": {"r²SCAN": 0.87}}, {"hop": 2, "between_forms": ["C", "D"], "atoms_that_move_A": [["Ni", 2.08]], "Ni_at_the_top": {"neighbours_A": {"Si": [2.08, 2.15, 2.16]}, "next_atom_beyond_those_A": 2.44, "Voronoi_volume_A3": 12.7, "Bader_charge_e": -0.84}, "top_over_its_two_ends_eV": {"r²SCAN": [2.11, 0.57]}, "top_over_the_lowest_form_eV": {"r²SCAN": 2.25}}], "lowest_route_in_any_direction": {"hops_in_a_repeat": 6, "repeat_A": 3.35, "highest_hop": 2, "migration_barrier_eV": {"r²SCAN": 2.25, "PBEsol": 2.31, "RPBE": 2.05}}}], "at_the_boundary": [{"defect": "Ti in place of Ni, with one Ni vacancy", "searched": {"PET-MAD": {"starts": 148, "forms": 168, "paths": 576}, "r²SCAN": {"forms": 27, "paths": 23, "further_tops_looked_at": 28}}, "forms": [{"form": "A", "Ti": {"height_A": 1.16, "neighbours_A": {"Si": [2.42, 2.46, 2.57, 2.6, 2.65, 2.67, 2.98], "Ni": [2.51, 2.63, 2.76, 2.81, 2.83]}, "next_atom_beyond_those_A": 3.2, "Voronoi_volume_A3": 13.3, "from_the_nearest_Ni_site_A": 0.21, "Bader_charge_e": 1.31}, "emptiest_Ni_site_before_it_was_emptied": {"height_A": 1.3, "neighbours_A": {"Si": [2.31, 2.31, 2.33, 2.34, 2.43, 2.64], "Ni": [2.6, 2.65, 2.67, 2.76, 2.77]}, "next_atom_beyond_those_A": 3.21, "Voronoi_volume_A3": 11.8}, "nearest_atom_to_that_site_now_A": 1.84, "Ti_to_that_A": 3.9, "over_the_lowest_form_eV": {"r²SCAN": 0.0}}, {"form": "B", "Ti": {"height_A": 1.09, "neighbours_A": {"Si": [2.45, 2.48, 2.48, 2.55, 2.57, 2.68, 2.98], "Ni": [2.55, 2.62, 2.65, 2.79, 2.91]}, "next_atom_beyond_those_A": 3.45, "Voronoi_volume_A3": 13.0, "from_the_nearest_Ni_site_A": 0.25, "Bader_charge_e": 1.29}, "emptiest_Ni_site_before_it_was_emptied": {"height_A": 0.01, "neighbours_A": {"Si": [2.28, 2.29, 2.3, 2.33, 2.35, 2.4], "Ni": [2.6, 2.62, 2.66, 2.77]}, "next_atom_beyond_those_A": 3.25, "Voronoi_volume_A3": 11.2}, "nearest_atom_to_that_site_now_A": 2.04, "Ti_to_that_A": 3.73, "over_the_lowest_form_eV": {"r²SCAN": 0.7}}, {"form": "C", "Ti": {"height_A": 1.02, "neighbours_A": {"Si": [2.47, 2.47, 2.48, 2.49, 2.59, 2.59, 2.8], "Ni": [2.56, 2.82, 2.83]}, "next_atom_beyond_those_A": 3.1, "Voronoi_volume_A3": 13.7, "from_the_nearest_Ni_site_A": 0.4, "Bader_charge_e": 1.22}, "emptiest_Ni_site_before_it_was_emptied": {"height_A": 0.01, "neighbours_A": {"Si": [2.28, 2.29, 2.3, 2.33, 2.35, 2.4], "Ni": [2.6, 2.62, 2.66, 2.77]}, "next_atom_beyond_those_A": 3.25, "Voronoi_volume_A3": 11.2}, "nearest_atom_to_that_site_now_A": 1.94, "Ti_to_that_A": 2.49, "over_the_lowest_form_eV": {"r²SCAN": 1.06}}, {"form": "D", "Ti": {"height_A": 0.11, "neighbours_A": {"Si": [2.44, 2.47, 2.48, 2.5, 2.51, 2.54], "Ni": [2.63, 2.63, 2.7, 2.74]}, "next_atom_beyond_those_A": 3.16, "Voronoi_volume_A3": 13.0, "from_the_nearest_Ni_site_A": 0.16, "Bader_charge_e": 1.24}, "emptiest_Ni_site_before_it_was_emptied": {"height_A": 1.33, "neighbours_A": {"Si": [2.28, 2.29, 2.33, 2.35, 2.4, 2.64], "Ni": [2.62, 2.65, 2.66, 2.66, 2.7]}, "next_atom_beyond_those_A": 3.34, "Voronoi_volume_A3": 11.4}, "nearest_atom_to_that_site_now_A": 2.07, "Ti_to_that_A": 3.89, "over_the_lowest_form_eV": {"r²SCAN": 1.08}}, {"form": "E", "Ti": {"height_A": 0.06, "neighbours_A": {"Si": [2.45, 2.48, 2.48, 2.5, 2.52, 2.55], "Ni": [2.59, 2.59, 2.65, 2.73]}, "next_atom_beyond_those_A": 3.21, "Voronoi_volume_A3": 12.9, "from_the_nearest_Ni_site_A": 0.22, "Bader_charge_e": 1.25}, "emptiest_Ni_site_before_it_was_emptied": {"height_A": 1.33, "neighbours_A": {"Si": [2.28, 2.29, 2.33, 2.35, 2.4, 2.64], "Ni": [2.62, 2.65, 2.66, 2.66, 2.7]}, "next_atom_beyond_those_A": 3.34, "Voronoi_volume_A3": 11.4}, "nearest_atom_to_that_site_now_A": 2.1, "Ti_to_that_A": 4.3, "over_the_lowest_form_eV": {"r²SCAN": 1.12}}, {"form": "F", "Ti": {"height_A": 0.19, "neighbours_A": {"Si": [2.41, 2.43, 2.5, 2.53, 2.53, 2.54], "Ni": [2.67, 2.68, 2.78]}, "next_atom_beyond_those_A": 3.24, "Voronoi_volume_A3": 14.0, "from_the_nearest_Ni_site_A": 0.31, "Bader_charge_e": 1.22}, "emptiest_Ni_site_before_it_was_emptied": {"height_A": 1.3, "neighbours_A": {"Si": [2.31, 2.31, 2.33, 2.34, 2.43, 2.64], "Ni": [2.6, 2.65, 2.67, 2.76, 2.77]}, "next_atom_beyond_those_A": 3.21, "Voronoi_volume_A3": 11.8}, "nearest_atom_to_that_site_now_A": 2.05, "Ti_to_that_A": 2.57, "over_the_lowest_form_eV": {"r²SCAN": 1.26}}, {"form": "G", "Ti": {"height_A": 0.12, "neighbours_A": {"Si": [2.43, 2.44, 2.45, 2.45, 2.48, 2.5], "Ni": [2.7, 2.71, 2.82]}, "next_atom_beyond_those_A": 3.15, "Voronoi_volume_A3": 13.5, "from_the_nearest_Ni_site_A": 0.17, "Bader_charge_e": 1.19}, "emptiest_Ni_site_before_it_was_emptied": {"height_A": 1.3, "neighbours_A": {"Si": [2.31, 2.31, 2.33, 2.34, 2.43, 2.64], "Ni": [2.6, 2.65, 2.67, 2.76, 2.77]}, "next_atom_beyond_those_A": 3.21, "Voronoi_volume_A3": 11.8}, "nearest_atom_to_that_site_now_A": 1.39, "Ti_to_that_A": 2.78, "host_atoms_well_off_their_sites": 1, "over_the_lowest_form_eV": {"r²SCAN": 1.27}}, {"form": "H", "Ti": {"height_A": 0.03, "neighbours_A": {"Si": [2.49, 2.49, 2.5, 2.51, 2.54, 2.59], "Ni": [2.54, 2.6, 2.68, 2.7]}, "next_atom_beyond_those_A": 3.17, "Voronoi_volume_A3": 13.0, "from_the_nearest_Ni_site_A": 0.27, "Bader_charge_e": 1.26}, "emptiest_Ni_site_before_it_was_emptied": {"height_A": 0.01, "neighbours_A": {"Si": [2.28, 2.29, 2.3, 2.33, 2.35, 2.4], "Ni": [2.6, 2.62, 2.66, 2.77]}, "next_atom_beyond_those_A": 3.25, "Voronoi_volume_A3": 11.2}, "nearest_atom_to_that_site_now_A": 1.96, "Ti_to_that_A": 3.9, "over_the_lowest_form_eV": {"r²SCAN": 1.52}}, {"form": "I", "Ti": {"height_A": 0.06, "neighbours_A": {"Si": [2.42, 2.46, 2.5, 2.51, 2.52, 2.55], "Ni": [2.62, 2.7, 2.73, 2.83]}, "next_atom_beyond_those_A": 3.06, "Voronoi_volume_A3": 13.3, "from_the_nearest_Ni_site_A": 0.28, "Bader_charge_e": 1.26}, "emptiest_Ni_site_before_it_was_emptied": {"height_A": 2.73, "neighbours_A": {"Si": [2.25, 2.29, 2.31, 2.36, 2.39, 2.44], "Ni": [2.66, 2.68, 2.68, 2.76]}, "next_atom_beyond_those_A": 3.25, "Voronoi_volume_A3": 11.6}, "nearest_atom_to_that_site_now_A": 1.88, "Ti_to_that_A": 3.29, "host_atoms_well_off_their_sites": 2, "over_the_lowest_form_eV": {"r²SCAN": 2.27}}], "main_hops": [{"hop": 1, "between_forms": ["C", "F"], "atoms_that_move_A": [["Ti", 2.28]], "Ti_at_the_top": {"height_A": 0.87, "neighbours_A": {"Si": [2.43, 2.45, 2.57, 2.76, 2.77, 2.94, 3.09, 3.16], "Ni": [2.66, 2.88, 3.05]}, "next_atom_beyond_those_A": 3.48, "Voronoi_volume_A3": 15.8, "Bader_charge_e": 1.27}, "top_over_its_two_ends_eV": {"r²SCAN": [0.96, 0.76]}, "top_over_the_lowest_form_eV": {"r²SCAN": 2.01}}, {"hop": 2, "between_forms": ["B", "D"], "atoms_that_move_A": [["Ti", 3.81]], "Ti_at_the_top": {"height_A": 0.95, "neighbours_A": {"Si": [2.37, 2.43, 2.61, 2.63, 2.66, 2.76], "Ni": [2.73, 2.82]}, "next_atom_beyond_those_A": 3.14, "Voronoi_volume_A3": 15.9, "Bader_charge_e": 1.28}, "top_over_its_two_ends_eV": {"r²SCAN": [1.57, 1.18]}, "top_over_the_lowest_form_eV": {"r²SCAN": 2.27}}, {"hop": 3, "between_forms": ["E", "I"], "atoms_that_move_A": [["Ni", 1.86], ["Si", 0.87]], "Ni_at_the_top": {"height_A": 1.74, "neighbours_A": {"Si": [2.24, 2.24, 2.32, 2.33]}, "next_atom_beyond_those_A": 2.62, "Voronoi_volume_A3": 13.4, "Bader_charge_e": -0.49}, "top_over_its_two_ends_eV": {"r²SCAN": [1.3, 0.15]}, "top_over_the_lowest_form_eV": {"r²SCAN": 2.42}}, {"hop": 4, "between_forms": ["one that isn't listed", "one that isn't listed"], "atoms_that_move_A": [["Ni", 1.93], ["Si", 1.1], ["Si", 0.94]], "Ni_at_the_top": {"height_A": 3.18, "neighbours_A": {"Si": [2.11, 2.17, 2.21, 2.4], "Ni": [2.42, 2.57]}, "next_atom_beyond_those_A": 2.68, "Voronoi_volume_A3": 12.4, "Bader_charge_e": -0.76}, "top_over_the_lowest_form_eV": {"r²SCAN": 2.59}}, {"hop": 5, "between_forms": ["G", "H"], "atoms_that_move_A": [["Ni", 3.68], ["Si", 1.05], ["Ni", 0.8]], "Ni_at_the_top": {"height_A": 0.84, "neighbours_A": {"Si": [2.16, 2.2, 2.31, 2.34, 2.44], "Ni": [2.4]}, "next_atom_beyond_those_A": 2.82, "Voronoi_volume_A3": 12.8, "Bader_charge_e": -0.68}, "top_over_its_two_ends_eV": {"r²SCAN": [1.32, 1.07]}, "top_over_the_lowest_form_eV": {"r²SCAN": 2.59}}], "lowest_route_along_[001]": {"highest_hop": 3, "migration_barrier_eV": {"r²SCAN": 2.42, "PBEsol": 2.35, "RPBE": 2.1}}, "lowest_route_along_[1-10]": {"hops_in_a_repeat": 38, "repeat_A": {"[001]": 5.57, "[1-10]": 6.11}, "highest_hop": 5, "migration_barrier_eV": {"r²SCAN": 2.59, "PBEsol": 2.62, "RPBE": 2.41}}}], "result": {"in the perfect crystal": {"migration_barrier_eV": {"r²SCAN": 2.25, "PBEsol": 2.31, "RPBE": 2.05}}, "along [001]": {"migration_barrier_eV": {"r²SCAN": 2.42, "PBEsol": 2.35, "RPBE": 2.1}}, "along [1-10]": {"migration_barrier_eV": {"r²SCAN": 2.59, "PBEsol": 2.62, "RPBE": 2.41}}, "segregation_energy_eV_negative_if_bound": {"r²SCAN": -1.34, "PBEsol": -1.25, "RPBE": -1.2}, "easiest_top_over_the_lowest_state_in_the_perfect_crystal_eV": {"r²SCAN": 1.08, "PBEsol": 1.1, "RPBE": 0.91}, "easiest_direction_less_the_perfect_crystal_eV": {"r²SCAN": 0.17, "PBEsol": 0.03, "RPBE": 0.05}, "agreement": "In r²SCAN the migration barrier is higher along the boundary. In PBEsol and RPBE the difference is within 0.05 eV of zero. They span 0.14 eV, or 82% of the largest.", "with_the_segregation_energy_counted": {"about": "That difference plus the segregation energy is the change in the activation energy of the flux that this defect carries, while it's dilute and in equilibrium with the perfect crystal. A strongly bound one soon fills its sites, and then gains less. Another defect may carry more.", "easiest_direction_less_the_perfect_crystal_eV": {"r²SCAN": -1.17, "PBEsol": -1.21, "RPBE": -1.14}, "agreement": "The methods agree on the sign. In r²SCAN, PBEsol and RPBE that flux has a lower activation energy along the boundary. They span 0.07 eV, or 6% of the largest."}, "log10_rates": {"about": "The common logarithm of (kT/h) exp(−E/kT), per second, with that migration barrier as E. The prefactor is assumed, and entropies and correlation are left out, so it may be off by a few powers of ten. It's for a defect that is already there.", "at_100_C": {"easiest direction": {"r²SCAN": -19.8, "PBEsol": -18.8, "RPBE": -15.5, "spread": 4.3}, "perfect crystal": {"r²SCAN": -17.5, "PBEsol": -18.3, "RPBE": -14.8, "spread": 3.5}}, "at_400_C": {"easiest direction": {"r²SCAN": -5.0, "PBEsol": -4.4, "RPBE": -2.6, "spread": 2.4}, "perfect crystal": {"r²SCAN": -3.7, "PBEsol": -4.1, "RPBE": -2.2, "spread": 1.9}}}}, "structures": {"of": "Ti in place of Ni, with one Ni vacancy, at the boundary, relaxed in r²SCAN", "cell_A": [[5.5689, 6.1081, 0.0], [-5.5689, 6.1081, 0.0], [0.0, 0.0, 25.0817]], "boundary_at_z_A": 12.54, "symbols": "Si Si Si Si Si Si Si Si Si Si Si Si Ni Ni Ni Ni Ni Ni Ni Ni Ni Ni Ni Ni Si Si Si Si Si Si Si Si Si Si Si Si Si Si Si Si Si Si Si Si Si Si Si Si Si Si Si Si Si Si Si Si Si Si Si Si Si Si Si Si Si Si Si Si Si Si Si Si Si Si Si Si Si Si Si Si Si Si Si Si Ni Ni Ni Ni Ni Ni Ni Ni Ni Ni Ni Ni Ni Ni Ni Ni Ni Ni Ni Ni Ni Ni Ni Ni Ni Ni Ni Ni Ni Ni Ni Ni Ni Ni Ni Ni Ni Ni Ni Ni Ni Ni Ni Ni Ni Ni Ni Ni Ni Ni Ni Ni Ni Ni Ni Ni Ni Ni Ti", "lowest_form_A": [[4.61, 3.31, 0.41], [3.81, 0.9, 0.97], [0.95, 5.47, 1.93], [3.74, 2.42, 23.15], [1.02, 3.96, 24.11], [1.82, 0.26, 24.67], [4.61, 9.42, 0.41], [3.81, 7.01, 0.97], [0.95, 11.58, 1.93], [3.74, 8.52, 23.15], [1.02, 10.06, 24.11], [1.82, 6.37, 24.67], [5.26, 5.53, 0.01], [3.11, 4.83, 1.3], [0.39, 1.62, 1.34], [3.17, 4.68, 23.75], [0.33, 1.78, 23.78], [2.47, 2.48, 25.08], [5.26, 11.64, 0.01], [3.11, 10.94, 1.3], [0.39, 7.73, 1.34], [3.17, 10.78, 23.75], [0.33, 7.89, 23.78], [2.47, 8.59, 25.08], [1.9, 3.08, 2.24], [4.67, 1.53, 3.27], [3.72, 5.16, 3.63], [0.95, 3.66, 4.64], [1.87, 1.23, 5.09], [4.63, 5.8, 6.03], [3.69, 3.35, 6.48], [0.96, 1.83, 7.41], [1.91, 5.48, 7.89], [4.68, 4.0, 8.91], [3.8, 1.52, 9.31], [0.91, 6.08, 10.38], [1.64, 3.82, 10.58], [4.61, 2.18, 11.57], [3.79, 5.88, 12.14], [0.94, 2.86, 13.19], [1.78, 5.29, 13.53], [4.57, 0.73, 14.45], [3.71, 3.16, 14.79], [0.9, 4.67, 15.84], [1.81, 0.97, 16.3], [4.62, 2.5, 17.22], [3.7, 4.91, 17.65], [0.92, 0.35, 18.65], [1.84, 2.79, 19.02], [4.63, 4.31, 20.0], [3.73, 0.63, 20.46], [0.93, 2.13, 21.46], [1.87, 4.6, 21.82], [4.67, 0.03, 22.85], [1.89, 9.19, 2.23], [4.67, 7.64, 3.27], [3.73, 11.27, 3.62], [0.95, 9.76, 4.64], [1.86, 7.34, 5.09], [4.66, 11.91, 6.08], [3.73, 9.48, 6.44], [0.94, 7.94, 7.44], [1.81, 11.62, 7.78], [4.62, 10.13, 8.83], [3.7, 7.66, 9.25], [0.8, 12.15, 10.17], [1.93, 9.83, 10.62], [4.76, 8.36, 11.54], [4.02, 11.69, 11.81], [0.99, 8.99, 12.96], [1.99, 11.46, 13.38], [4.63, 6.81, 14.52], [3.68, 9.2, 14.82], [0.92, 10.77, 15.8], [1.82, 7.13, 16.21], [4.58, 8.6, 17.26], [3.7, 11.05, 17.65], [0.91, 6.45, 18.63], [1.84, 8.89, 19.02], [4.63, 10.42, 20.0], [3.72, 6.74, 20.45], [0.93, 8.24, 21.46], [1.87, 10.71, 21.82], [4.67, 6.14, 22.85], [5.22, 3.76, 2.72], [2.46, 0.79, 2.86], [0.35, 5.92, 4.16], [3.13, 2.94, 4.2], [5.23, 1.97, 5.53], [2.45, 5.08, 5.57], [0.38, 4.1, 6.94], [3.16, 1.09, 7.01], [5.29, 0.11, 8.36], [2.48, 3.2, 8.46], [0.29, 2.3, 9.58], [3.2, 5.44, 9.81], [5.28, 4.33, 11.24], [3.05, 3.68, 12.51], [0.3, 0.53, 12.64], [2.38, 1.45, 14.13], [5.25, 4.56, 13.9], [0.31, 2.43, 15.4], [3.1, 5.41, 15.45], [5.2, 0.26, 16.72], [2.43, 3.22, 16.74], [0.33, 4.18, 18.09], [3.12, 1.09, 18.18], [5.22, 2.06, 19.52], [2.43, 5.04, 19.56], [0.34, 6.01, 20.89], [3.12, 2.89, 20.93], [5.23, 3.85, 22.22], [2.43, 0.71, 22.36], [5.23, 9.86, 2.73], [2.46, 6.9, 2.86], [0.35, 12.02, 4.15], [3.13, 9.04, 4.19], [5.24, 8.07, 5.51], [2.46, 11.19, 5.54], [0.32, 10.19, 6.91], [3.13, 7.22, 6.98], [5.2, 6.24, 8.25], [2.44, 9.38, 8.35], [0.43, 8.39, 9.67], [3.09, 11.55, 9.66], [2.5, 7.56, 11.21], [3.18, 9.67, 12.55], [0.34, 6.74, 12.59], [2.46, 7.47, 13.92], [5.16, 10.68, 13.89], [0.33, 8.54, 15.29], [3.12, 11.5, 15.42], [5.21, 6.34, 16.75], [2.42, 9.35, 16.76], [0.33, 10.3, 18.09], [3.1, 7.17, 18.16], [5.22, 8.17, 19.53], [2.44, 11.15, 19.57], [0.34, 12.12, 20.9], [3.12, 8.99, 20.92], [5.23, 9.96, 22.22], [2.43, 6.83, 22.36], [2.28, 1.43, 11.38]], "top_of_the_easiest_route_A": [[4.61, 3.31, 0.41], [3.81, 0.9, 0.97], [0.95, 5.47, 1.93], [3.74, 2.42, 23.15], [1.02, 3.96, 24.11], [1.82, 0.26, 24.67], [4.61, 9.42, 0.41], [3.81, 7.01, 0.97], [0.95, 11.58, 1.93], [3.74, 8.52, 23.15], [1.02, 10.06, 24.11], [1.82, 6.37, 24.67], [5.26, 5.53, 0.01], [3.11, 4.83, 1.3], [0.39, 1.62, 1.34], [3.17, 4.68, 23.75], [0.33, 1.78, 23.78], [2.47, 2.48, 25.08], [5.26, 11.64, 0.01], [3.11, 10.94, 1.3], [0.39, 7.73, 1.34], [3.17, 10.78, 23.75], [0.33, 7.89, 23.78], [2.47, 8.59, 25.08], [1.88, 3.08, 2.23], [4.67, 1.5, 3.26], [3.71, 5.13, 3.62], [0.92, 3.62, 4.66], [1.83, 1.19, 5.07], [4.66, 5.73, 6.11], [3.67, 3.28, 6.37], [0.85, 1.74, 7.46], [1.88, 5.42, 8.03], [4.36, 4.03, 8.66], [3.65, 1.51, 9.15], [0.73, 6.22, 10.4], [1.85, 3.75, 10.58], [4.81, 2.19, 11.26], [4.64, 5.75, 12.21], [0.98, 3.27, 12.93], [2.0, 5.6, 13.25], [4.65, 0.93, 14.53], [3.75, 3.28, 15.08], [0.9, 4.82, 15.8], [1.84, 1.2, 16.26], [4.59, 2.62, 17.34], [3.72, 5.08, 17.64], [0.91, 0.44, 18.63], [1.82, 2.87, 19.06], [4.61, 4.38, 20.02], [3.74, 0.68, 20.48], [0.94, 2.17, 21.47], [1.86, 4.63, 21.82], [4.66, 0.04, 22.86], [1.9, 9.18, 2.23], [4.67, 7.62, 3.27], [3.72, 11.25, 3.63], [0.95, 9.73, 4.65], [1.9, 7.29, 5.08], [4.65, 11.86, 6.06], [3.71, 9.41, 6.47], [1.0, 7.84, 7.34], [1.88, 11.52, 7.87], [4.63, 10.04, 8.88], [3.63, 7.46, 9.34], [1.0, 12.27, 10.39], [1.8, 9.81, 10.55], [4.24, 8.14, 11.65], [3.86, 11.99, 12.07], [0.83, 9.19, 13.12], [1.88, 11.62, 13.6], [4.56, 7.07, 14.47], [3.69, 9.47, 14.81], [1.06, 10.94, 15.97], [1.85, 7.21, 16.29], [4.66, 8.72, 17.22], [3.75, 11.15, 17.69], [0.96, 6.56, 18.66], [1.86, 8.98, 19.06], [4.62, 10.49, 20.02], [3.74, 6.8, 20.46], [0.95, 8.28, 21.48], [1.86, 10.74, 21.82], [4.66, 6.15, 22.85], [5.23, 3.74, 2.73], [2.46, 0.77, 2.86], [0.35, 5.88, 4.16], [3.11, 2.9, 4.16], [5.24, 1.91, 5.48], [2.44, 5.04, 5.54], [0.33, 4.06, 6.95], [3.1, 1.04, 6.95], [5.25, 0.09, 8.32], [2.34, 3.19, 8.28], [0.3, 2.22, 9.74], [2.9, 5.81, 10.8], [2.6, 1.46, 11.18], [5.2, 4.4, 10.6], [0.55, 1.1, 12.76], [2.52, 1.65, 14.04], [5.28, 4.79, 14.2], [0.34, 2.61, 15.26], [3.09, 5.54, 15.33], [5.24, 0.39, 16.78], [2.38, 3.4, 16.85], [0.34, 4.32, 18.13], [3.11, 1.18, 18.22], [5.23, 2.13, 19.56], [2.44, 5.13, 19.57], [0.35, 6.06, 20.9], [3.13, 2.93, 20.93], [5.23, 3.88, 22.23], [2.42, 0.74, 22.36], [5.22, 9.85, 2.72], [2.47, 6.88, 2.86], [0.33, 11.98, 4.16], [3.14, 9.02, 4.19], [5.2, 8.01, 5.53], [2.45, 11.15, 5.57], [0.34, 10.1, 6.95], [3.15, 7.09, 7.06], [5.27, 6.15, 8.41], [2.48, 9.27, 8.39], [0.29, 8.47, 9.35], [3.18, 11.52, 9.78], [5.13, 10.33, 11.19], [2.97, 9.84, 12.53], [0.33, 6.94, 12.64], [2.37, 7.76, 14.09], [5.15, 10.92, 13.86], [0.36, 8.71, 15.49], [3.18, 11.72, 15.51], [5.22, 6.48, 16.69], [2.49, 9.45, 16.81], [0.35, 10.4, 18.16], [3.15, 7.3, 18.19], [5.22, 8.25, 19.55], [2.44, 11.24, 19.58], [0.34, 12.17, 20.89], [3.13, 9.05, 20.94], [5.23, 9.99, 22.23], [2.43, 6.84, 22.36], [3.45, 3.67, 12.62]]}, "run_times": ["search for forms and paths on the learned potential PET-MAD (143 atoms): 2,872 s on 16 vCPUs (Intel Xeon).", "r²SCAN relaxations of forms, paths and saddles in the DFT code, 22 runs (143 atoms): 13 to 143 s each on one H100.", "force constants on the learned potential PET-MAD, from which DFT's optimiser starts, 15 runs (143 atoms): 32 to 209 s each on 8 vCPUs (AMD EPYC, Intel Xeon).", "search for forms and paths on the learned potential PET-MAD, 19 runs (95 to 143 atoms): 4 to 1,143 s each on 8 vCPUs (AMD EPYC, Intel Xeon).", "r²SCAN single point, with a search for lower electronic states, in the DFT code, 14 runs (143 atoms): 40 to 76 s each on one H100.", "PBEsol stresses of the perfect crystal, for its lattice, in the DFT code (8 atoms): 54 s on 16 vCPUs (AMD EPYC).", "PBEsol single point, with a search for lower electronic states, in the DFT code, 4 runs (143 atoms): 21 to 25 s each on one H100.", "RPBE stresses of the perfect crystal, for its lattice, in the DFT code (8 atoms): 49 s on 16 vCPUs (AMD EPYC).", "RPBE single point, with a search for lower electronic states, in the DFT code, 4 runs (143 atoms): 20 to 24 s each on one H100.", "r²SCAN single point, with a search for lower electronic states, in the DFT code (144 atoms): 32 s on one H200.", "PBEsol single point, with a search for lower electronic states, in the DFT code (144 atoms): 21 s on one H200.", "RPBE single point, with a search for lower electronic states, in the DFT code (144 atoms): 19 s on one H200.", "r²SCAN relaxations of forms, paths and saddles in the DFT code, 12 runs (95 atoms): 126 to 653 s each on 8 vCPUs (AMD EPYC, AMD EPYC 9755).", "r²SCAN single point, with a search for lower electronic states, in the DFT code, 7 runs (95 to 96 atoms): 413 to 756 s each on 8 vCPUs (AMD EPYC, AMD EPYC 9755).", "PBEsol single point, with a search for lower electronic states, in the DFT code, 4 runs (95 to 96 atoms): 172 to 347 s each on 8 vCPUs (AMD EPYC, AMD EPYC 9755).", "RPBE single point, with a search for lower electronic states, in the DFT code, 4 runs (95 to 96 atoms): 156 to 311 s each on 8 vCPUs (AMD EPYC, AMD EPYC 9755)."]}